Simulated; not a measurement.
{"formula": "Fr2(OH)Br", "space_group": "P2_1/m", "property": "effective masses", "method": {"name": "r²SCAN+rVV10 without spin–orbit coupling or phonons, as the bare bands' conductivity masses, averaged over each edge's carriers at 300 K", "program": "The DFT code and BoltzTraP2 26.3.1"}, "notes": ["A carrier's mass is the harmonic mean over directions.", "The distance to the next band is the least at one k-point, among the states within 0.1 eV of the edge.", "Spin–orbit coupling on its heavy atoms can change the masses markedly.", "Values are capped at 50 mₑ. A heavier mass is only rough, and the interpolation's noise can make it far too light.", "Coordinates of k are in the reciprocal axes of the conventional cell.", "The remaining notes are on the crystal's structure and ground state.", "Nearly all the compounds of Fr from which the hull is built are copies of like elements' compounds, so a missing competing phase is likelier than usual.", "The gap in r²SCAN+rVV10 is typically 20 to 30% too narrow, by our tests."], "caution": "Some of these results are doubtful; see the notes after them.", "structure": {"cell": {"a": 7.266, "b": 4.705, "c": 9.687, "beta": 108.76}, "sites": [["Fr", "2e", 0.2016, 0.25, 0.3834], ["Fr", "2e", 0.2253, 0.25, 0.9612], ["O", "2e", 0.8067, 0.25, 0.8313], ["H", "2e", 0.6664, 0.25, 0.7925], ["Br", "2e", 0.6658, 0.25, 0.3031]], "relaxed_in": "r²SCAN+rVV10", "starting_structure": "a guess, made by putting other elements into another crystal's structure, with its cell estimated from like compounds, by learned potentials and a fit to DFT's volumes"}, "values": {"electron_mass_mₑ": 0.32, "electron_masses_by_direction_mₑ": {"at 6° from the normal to the bc plane": 0.31, "along b": 0.32, "at 6° from c": 0.33}, "electron_density_of_states_mass_mₑ": 0.32, "effective_density_of_conduction_states_at_300_K_per_cm3": 4.5e+18, "conduction_bottom_at": "Γ", "distance_to_the_next_conduction_band_eV": 1.07, "hole_mass_mₑ": 4.4, "hole_masses_by_direction_mₑ": {"along b": 2.2, "along c": 4.4, "normal to the bc plane": "over 50"}, "hole_density_of_states_mass_mₑ": 9.4, "effective_density_of_valence_states_at_300_K_per_cm3": 7.2e+20, "valence_top_at": "zone-boundary point k = (0.5, 0.5, 0)", "distance_to_the_next_valence_band_eV": 0.0}, "ground_state": {"method": "r²SCAN+rVV10", "program": "dft", "energy_above_hull_meV_per_atom": 24, "magnetic_order": "none"}, "notes_on_the_results": {"notes": ["Holes, whose edge lies at the zone-boundary point k = (0.5, 0.5, 0): 2.22 mₑ along b, 4.42 along c and 85 normal to the bc plane, with a harmonic mean of 4.36. Their density-of-states mass, with all bands and valleys, is 9.35 mₑ. Two bands meet at the edge, to within 5 meV."], "on_the_method": {"known_error": "We have no test on bands as narrow as its holes', whose masses depend strongly on the functional, and whose real carriers often hop as small polarons, while in our tests the electrons' masses of 12 semiconductors were 8% off HSE06's."}}, "run_times": {"this_property": ["r²SCAN+rVV10 single point with band energies, 6 runs (10 atoms, 36 k-points): from 8 s (bands at 114 k-points) to 37 s (bands at 320 k-points) on 16 vCPUs, summing to 1.9 min.", "r²SCAN+rVV10 single point with band energies (10 atoms, 36 k-points, bands at 1 k-point): 21 s on 4 vCPUs (AMD EPYC).", "BoltzTraP2, band interpolation and Boltzmann transport (10 atoms, 5 bands, 673 irreducible k-points): 21 s on 4 vCPUs (Intel Xeon).", "Together these used 34 vCPU-minutes."]}}